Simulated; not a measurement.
{"series": "Selective deposition: each precursor on a layer of pyrrole on bare Cu(111)", "what_changes": "the precursor", "about": "These values are gathered from the members' own records, and the series may have further members that aren't given here. A pair of members is compared in the methods that have both. The methods disagree on it if two put it in opposite orders, each by more than any stated margin, and it's otherwise too close to tell if one is within that margin. Signs are counted likewise. A percentage is null where the mean size is within the margin. Agreement between methods doesn't show that they're right.", "quantities": [{"quantity": "the whole precursor's adsorption energy on the full layer, in eV", "methods_and_checks": ["Plane-wave PAW DFT on slabs in the DFT code. Learned potentials proposed the structures, r²SCAN+rVV10 converged them, and any other method is a single point on those. Energies have no zero-point terms. Each member has the fastest of its searched reactions, by transition-state theory at 250 °C and 10 Pa, so the sort can change along the series. A product can fall back until its by-product leaves, or until a further step uses it up, which is assumed to take a second. An H atom that splits off an arriving molecule on a metal is assumed not to return. The layer is one packing in a small periodic cell, on an ideal slab, and a missing molecule repeats in every cell. A real layer has a range of gaps, and boundaries and dirt, and can spread aside to make room. A co-reactant can also change it, as by hydrolysing a silane's remaining ligands. So these numbers don't say whether a real film grows. No barrier in a layer has been checked against a measurement. Forty cases on layers were searched again, from another seed and with twice the effort. In r²SCAN+rVV10, 76 bound states moved by 0.06 eV on average (5% of the binding), and three were lower by 0.2 to 0.9 eV. 126 reactions' tops moved by 0.15 eV (13% of their mean distance from the gas's level): 12 were lower by 0.2 to 1.3 eV, and 14 higher by 0.2 to 1.0. So the fastest rate at 250 °C moved over a hundredfold on 17 of 75 faces. Both searches share their potentials and their rules for sites, and can miss the same path. These are calculated steps on ideal slabs, and no forecast of whether or where a film grows, even where the methods agree. A rule that we built on such steps called 22 of 50 published cases of selective deposition rightly (44%), where always saying “no selectivity” gets 25."], "members": [{"member": "Hf(NMe₂)₄ [tetrakis(dimethylamido)hafnium]", "r²SCAN+rVV10": -0.83, "rev-vdW-DF2": -0.75, "optB88-vdW": -1.06}, {"member": "HfCl₄ [hafnium tetrachloride]", "r²SCAN+rVV10": -1.21, "rev-vdW-DF2": -0.9, "optB88-vdW": -1.12}, {"member": "HfCp(NMe₂)₃ [(cyclopentadienyl)tris(dimethylamido)hafnium]", "r²SCAN+rVV10": -0.92, "rev-vdW-DF2": -0.82, "optB88-vdW": -1.13}, {"member": "Ru(EtCp)₂ [bis(ethylcyclopentadienyl)ruthenium]", "r²SCAN+rVV10": -1.01, "rev-vdW-DF2": -0.93, "optB88-vdW": -1.24}, {"member": "RuO₄ [ruthenium tetroxide]", "r²SCAN+rVV10": -3.3, "rev-vdW-DF2": -2.3, "optB88-vdW": -2.51}]}, {"quantity": "the energy of the fastest reaction's top on the full layer, from the reactants, in eV", "methods_and_checks": ["Plane-wave PAW DFT on slabs in the DFT code. Learned potentials proposed the structures, r²SCAN+rVV10 converged them, and any other method is a single point on those. Energies have no zero-point terms. Each member has the fastest of its searched reactions, by transition-state theory at 250 °C and 10 Pa, so the sort can change along the series. A product can fall back until its by-product leaves, or until a further step uses it up, which is assumed to take a second. An H atom that splits off an arriving molecule on a metal is assumed not to return. The layer is one packing in a small periodic cell, on an ideal slab, and a missing molecule repeats in every cell. A real layer has a range of gaps, and boundaries and dirt, and can spread aside to make room. A co-reactant can also change it, as by hydrolysing a silane's remaining ligands. So these numbers don't say whether a real film grows. No barrier in a layer has been checked against a measurement. Forty cases on layers were searched again, from another seed and with twice the effort. In r²SCAN+rVV10, 76 bound states moved by 0.06 eV on average (5% of the binding), and three were lower by 0.2 to 0.9 eV. 126 reactions' tops moved by 0.15 eV (13% of their mean distance from the gas's level): 12 were lower by 0.2 to 1.3 eV, and 14 higher by 0.2 to 1.0. So the fastest rate at 250 °C moved over a hundredfold on 17 of 75 faces. Both searches share their potentials and their rules for sites, and can miss the same path. These are calculated steps on ideal slabs, and no forecast of whether or where a film grows, even where the methods agree. A rule that we built on such steps called 22 of 50 published cases of selective deposition rightly (44%), where always saying “no selectivity” gets 25."], "members": [{"member": "Hf(NMe₂)₄ [tetrakis(dimethylamido)hafnium]", "note": "Hf(NMe₂)₄ → C₈H₂₃HfN₄* + H*, by C–H scission. Somewhere on its path inhibitors have moved across the face, with no barrier calculated for that.", "r²SCAN+rVV10": 0.1, "rev-vdW-DF2": 0.22, "optB88-vdW": -0.2}, {"member": "HfCl₄ [hafnium tetrachloride]", "note": "[C₄H₄N]* + HfCl₄ → Cl* + [C₄H₄N]HfCl₃*, where the inhibitor's group is in square brackets.", "r²SCAN+rVV10": -0.97, "rev-vdW-DF2": -0.66, "optB88-vdW": -0.85}, {"member": "HfCp(NMe₂)₃ [(cyclopentadienyl)tris(dimethylamido)hafnium]", "note": "HfCp(NMe₂)₃ → C₁₁H₂₂HfN₃* + H*, by C–H scission. Its product has a HfC₁₁H₂₂N₃ with no bond to the face or the layer. Whether that would stay wasn't calculated. Somewhere on its path inhibitors have moved across the face, with no barrier calculated for that.", "r²SCAN+rVV10": 0.11, "rev-vdW-DF2": 0.31, "optB88-vdW": -0.05}, {"member": "Ru(EtCp)₂ [bis(ethylcyclopentadienyl)ruthenium]", "note": "Ru(EtCp)₂ → C₁₄H₁₇Ru* + H*, by C–H scission. Its product has a RuC₁₄H₁₇ with no bond to the face or the layer. Whether that would stay wasn't calculated.", "r²SCAN+rVV10": 1.04, "rev-vdW-DF2": 1.08, "optB88-vdW": 0.72}, {"member": "RuO₄ [ruthenium tetroxide]", "note": "RuO₄ → RuO₃* + O*. Somewhere on its path inhibitors have moved across the face, with no barrier calculated for that.", "r²SCAN+rVV10": -2.23, "rev-vdW-DF2": -1.15, "optB88-vdW": -1.34}], "agreement": {"margin": 0.1, "all methods": {"on_each_member's_sign": {"agree": 3, "disagree": 1, "too_close_to_tell": 1}, "on_each_pair's_order": {"agree": 9, "disagree": 0, "too_close_to_tell": 1}}, "rev-vdW-DF2 against r²SCAN+rVV10": {"on_each_member's_sign": {"agree": 4, "disagree": 0, "too_close_to_tell": 1}, "on_each_pair's_order": {"agree": 9, "disagree": 0, "too_close_to_tell": 1}, "mean_difference": 0.35, "mean_absolute_difference_as_percent_of_the_mean_size": 39.3, "mean_absolute_difference_in_changes_between_members_as_percent_of_their_mean_size": 29.8}, "optB88-vdW against r²SCAN+rVV10": {"on_each_member's_sign": {"agree": 3, "disagree": 0, "too_close_to_tell": 2}, "on_each_pair's_order": {"agree": 9, "disagree": 0, "too_close_to_tell": 1}, "mean_difference": 0.046, "mean_absolute_difference_as_percent_of_the_mean_size": 40.2, "mean_absolute_difference_in_changes_between_members_as_percent_of_their_mean_size": 37.3}}}, {"quantity": "the whole precursor's adsorption energy on the layer with one molecule missing, in eV", "methods_and_checks": ["Plane-wave PAW DFT on slabs in the DFT code. Learned potentials proposed the structures, r²SCAN+rVV10 converged them, and any other method is a single point on those. Energies have no zero-point terms. Each member has the fastest of its searched reactions, by transition-state theory at 250 °C and 10 Pa, so the sort can change along the series. A product can fall back until its by-product leaves, or until a further step uses it up, which is assumed to take a second. An H atom that splits off an arriving molecule on a metal is assumed not to return. The layer is one packing in a small periodic cell, on an ideal slab, and a missing molecule repeats in every cell. A real layer has a range of gaps, and boundaries and dirt, and can spread aside to make room. A co-reactant can also change it, as by hydrolysing a silane's remaining ligands. So these numbers don't say whether a real film grows. No barrier in a layer has been checked against a measurement. Forty cases on layers were searched again, from another seed and with twice the effort. In r²SCAN+rVV10, 76 bound states moved by 0.06 eV on average (5% of the binding), and three were lower by 0.2 to 0.9 eV. 126 reactions' tops moved by 0.15 eV (13% of their mean distance from the gas's level): 12 were lower by 0.2 to 1.3 eV, and 14 higher by 0.2 to 1.0. So the fastest rate at 250 °C moved over a hundredfold on 17 of 75 faces. Both searches share their potentials and their rules for sites, and can miss the same path. These are calculated steps on ideal slabs, and no forecast of whether or where a film grows, even where the methods agree. A rule that we built on such steps called 22 of 50 published cases of selective deposition rightly (44%), where always saying “no selectivity” gets 25."], "members": [{"member": "Hf(NMe₂)₄ [tetrakis(dimethylamido)hafnium]", "r²SCAN+rVV10": -1.33, "rev-vdW-DF2": -0.96, "optB88-vdW": -1.36}, {"member": "HfCl₄ [hafnium tetrachloride]", "r²SCAN+rVV10": -2.13, "rev-vdW-DF2": -1.68, "optB88-vdW": -1.82}, {"member": "HfCp(NMe₂)₃ [(cyclopentadienyl)tris(dimethylamido)hafnium]", "r²SCAN+rVV10": -1.17, "rev-vdW-DF2": -0.95, "optB88-vdW": -1.3}, {"member": "Ru(EtCp)₂ [bis(ethylcyclopentadienyl)ruthenium]", "r²SCAN+rVV10": -1.11, "rev-vdW-DF2": -0.96, "optB88-vdW": -1.25}, {"member": "RuO₄ [ruthenium tetroxide]", "r²SCAN+rVV10": -3.55, "rev-vdW-DF2": -2.56, "optB88-vdW": -2.76}]}, {"quantity": "the energy of the fastest reaction's top on the layer with one molecule missing, from the reactants, in eV", "methods_and_checks": ["Plane-wave PAW DFT on slabs in the DFT code. Learned potentials proposed the structures, r²SCAN+rVV10 converged them, and any other method is a single point on those. Energies have no zero-point terms. Each member has the fastest of its searched reactions, by transition-state theory at 250 °C and 10 Pa, so the sort can change along the series. A product can fall back until its by-product leaves, or until a further step uses it up, which is assumed to take a second. An H atom that splits off an arriving molecule on a metal is assumed not to return. The layer is one packing in a small periodic cell, on an ideal slab, and a missing molecule repeats in every cell. A real layer has a range of gaps, and boundaries and dirt, and can spread aside to make room. A co-reactant can also change it, as by hydrolysing a silane's remaining ligands. So these numbers don't say whether a real film grows. No barrier in a layer has been checked against a measurement. Forty cases on layers were searched again, from another seed and with twice the effort. In r²SCAN+rVV10, 76 bound states moved by 0.06 eV on average (5% of the binding), and three were lower by 0.2 to 0.9 eV. 126 reactions' tops moved by 0.15 eV (13% of their mean distance from the gas's level): 12 were lower by 0.2 to 1.3 eV, and 14 higher by 0.2 to 1.0. So the fastest rate at 250 °C moved over a hundredfold on 17 of 75 faces. Both searches share their potentials and their rules for sites, and can miss the same path. These are calculated steps on ideal slabs, and no forecast of whether or where a film grows, even where the methods agree. A rule that we built on such steps called 22 of 50 published cases of selective deposition rightly (44%), where always saying “no selectivity” gets 25."], "members": [{"member": "Hf(NMe₂)₄ [tetrakis(dimethylamido)hafnium]", "note": "Hf(NMe₂)₄ → C₈H₂₃HfN₄* + H*, by C–H scission.", "r²SCAN+rVV10": -0.38, "rev-vdW-DF2": -0.17, "optB88-vdW": -0.5}, {"member": "HfCl₄ [hafnium tetrachloride]", "note": "HfCl₄ → HfCl₃* + Cl*. Somewhere on its path inhibitors have moved across the face, with no barrier calculated for that.", "r²SCAN+rVV10": -1.04, "rev-vdW-DF2": -0.58, "optB88-vdW": -0.7}, {"member": "HfCp(NMe₂)₃ [(cyclopentadienyl)tris(dimethylamido)hafnium]", "note": "HfCp(NMe₂)₃ → C₁₁H₂₂HfN₃* + H*, by C–H scission. Its product has a HfC₁₁H₂₂N₃ with no bond to the face or the layer. Whether that would stay wasn't calculated.", "r²SCAN+rVV10": -0.43, "rev-vdW-DF2": -0.26, "optB88-vdW": -0.6}, {"member": "Ru(EtCp)₂ [bis(ethylcyclopentadienyl)ruthenium]", "note": "Ru(EtCp)₂ → C₁₄H₁₇Ru* + H*, by C–H scission.", "r²SCAN+rVV10": 0.58, "rev-vdW-DF2": 0.83, "optB88-vdW": 0.66}, {"member": "RuO₄ [ruthenium tetroxide]", "note": "RuO₄ → RuO₃* + O*.", "r²SCAN+rVV10": -2.53, "rev-vdW-DF2": -1.51, "optB88-vdW": -1.71}]}]}